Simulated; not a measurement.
{"series": "Adsorption of RuO4 on bixbyite Y₂O₃(111)", "what_changes": "how the surface is ended", "about": "These values are gathered from the members' own records, and the series may have further members that aren't given here. A pair of members is compared in the methods that have both. The methods disagree on it if two put it in opposite orders, each by more than any stated margin, and it's otherwise too close to tell if one is within that margin. Signs are counted likewise. A percentage is null where the mean size is within the margin. Agreement between methods doesn't show that they're right.", "quantities": [{"quantity": "adsorption energy, in eV", "methods_and_checks": ["Plane-wave PAW DFT, with one adsorbate in a periodic slab's cell. A learned potential proposed the poses, r²SCAN+rVV10 relaxed the best, and the other functionals took its lowest structure, which they relaxed again on metals and left as it was elsewhere, so another form may be lower in them. Each value is for the lowest structure found in which the adsorbate stays whole, counted from the clean slab and the free adsorbate, and is negative for binding. A member that reacted in every start, or in effect in its lowest structure, is missing. Reactions weren't searched for and no barrier was calculated, so a member with no remark on a lower product may be only metastable too. Members can also differ in their cell, as each one's coverage shows, and unlike surfaces in their slab's thickness and in how fully they're ended."], "members": [{"member": "bare bixbyite Y₂O₃(111)", "note": "0.5 per nm²; O bonded to the surface's Y at 2.41 Å; its class is unchecked against measurements; its own record has a doubt", "r²SCAN+rVV10": -1.63, "rev-vdW-DF2": -1.41, "RPBE-D3": -1.41, "HSE06-D3": -1.34}, {"member": "fluorinated bixbyite Y₂O₃(111), with 3.1 bridging F per nm²", "note": "0.5 per nm²; O bonded to the surface's Y at 2.46 Å; its class is unchecked against measurements", "r²SCAN+rVV10": -1.35, "rev-vdW-DF2": -1.05, "RPBE-D3": -0.71, "HSE06-D3": -1.08, "ωB97M-V": -1.02}, {"member": "hydroxylated bixbyite Y₂O₃(111), with 3.1 bridging OH per nm²", "note": "0.5 per nm²; O bonded to the surface's Y at 2.41 Å, hydrogen-bonded; its class is unchecked against measurements; its own record has a doubt", "r²SCAN+rVV10": -1.6, "rev-vdW-DF2": -1.31, "RPBE-D3": -0.99, "HSE06-D3": -1.31}], "agreement": {"margin": 0.05, "all methods": {"on_each_member's_sign": {"agree": 3, "disagree": 0}, "on_each_pair's_order": {"agree": 2, "disagree": 0, "too_close_to_tell": 1}}, "rev-vdW-DF2 against r²SCAN+rVV10": {"on_each_member's_sign": {"agree": 3, "disagree": 0}, "on_each_pair's_order": {"agree": 2, "disagree": 0, "too_close_to_tell": 1}, "mean_difference": 0.27, "mean_absolute_difference_as_percent_of_the_mean_size": 17.7, "mean_absolute_difference_in_changes_between_members_as_percent_of_their_mean_size": 28.6}, "RPBE-D3 against r²SCAN+rVV10": {"on_each_member's_sign": {"agree": 3, "disagree": 0}, "on_each_pair's_order": {"agree": 2, "disagree": 0, "too_close_to_tell": 1}, "mean_difference": 0.49, "mean_absolute_difference_as_percent_of_the_mean_size": 32.1, "mean_absolute_difference_in_changes_between_members_as_percent_of_their_mean_size": 150.0}, "HSE06-D3 against r²SCAN+rVV10": {"on_each_member's_sign": {"agree": 3, "disagree": 0}, "on_each_pair's_order": {"agree": 2, "disagree": 0, "too_close_to_tell": 1}, "mean_difference": 0.283, "mean_absolute_difference_as_percent_of_the_mean_size": 18.6, "mean_absolute_difference_in_changes_between_members_as_percent_of_their_mean_size": 7.1}}}]}